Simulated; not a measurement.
{"series": "Adsorption of the methylchlorosilanes on Si(100)-(2×1), with one H on each dimer atom", "what_changes": "the number of Cl", "about": "These values are gathered from the members' own records, and the series may have further members that aren't given here. A pair of members is compared in the methods that have both. The methods disagree on it if two put it in opposite orders, each by more than any stated margin, and it's otherwise too close to tell if one is within that margin. Signs are counted likewise. A percentage is null where the mean size is within the margin. Agreement between methods doesn't show that they're right.", "quantities": [{"quantity": "adsorption energy, in eV", "methods_and_checks": ["Plane-wave PAW DFT, with one adsorbate in a periodic slab's cell. A learned potential proposed the poses, r²SCAN+rVV10 relaxed the best, and the other functionals took its lowest structure, which they relaxed again on metals and left as it was elsewhere, so another form may be lower in them. Each value is for the lowest structure found in which the adsorbate stays whole, counted from the clean slab and the free adsorbate, and is negative for binding. A member that reacted in every start, or in effect in its lowest structure, is missing. Reactions weren't searched for and no barrier was calculated, so a member with no remark on a lower product may be only metastable too. Members can also differ in their cell, as each one's coverage shows, and unlike surfaces in their slab's thickness and in how fully they're ended."], "members": [{"member": "SiMe4", "note": "0.8 per nm²; no bond to the surface; its class is unchecked against measurements", "r²SCAN+rVV10": -0.28, "rev-vdW-DF2": -0.29, "RPBE-D3": -0.3, "HSE06-D3": -0.39, "ωB97M-V": -0.36}, {"member": "SiMe3Cl", "note": "0.8 per nm²; no bond to the surface; its class is unchecked against measurements", "r²SCAN+rVV10": -0.3, "rev-vdW-DF2": -0.31, "RPBE-D3": -0.3, "HSE06-D3": -0.41, "ωB97M-V": -0.38}, {"member": "SiMe2Cl2", "note": "0.8 per nm²; no bond to the surface; its class is unchecked against measurements", "r²SCAN+rVV10": -0.31, "rev-vdW-DF2": -0.32, "RPBE-D3": -0.3, "HSE06-D3": -0.46, "ωB97M-V": -0.43}, {"member": "SiMeCl3", "note": "0.8 per nm²; no bond to the surface; its class is unchecked against measurements", "r²SCAN+rVV10": -0.31, "rev-vdW-DF2": -0.31, "RPBE-D3": -0.3, "HSE06-D3": -0.46, "ωB97M-V": -0.42}, {"member": "SiCl4", "note": "0.8 per nm²; no bond to the surface; its class is unchecked against measurements", "r²SCAN+rVV10": -0.3, "rev-vdW-DF2": -0.3, "RPBE-D3": -0.29, "HSE06-D3": -0.46, "ωB97M-V": -0.4}], "agreement": {"margin": 0.05, "all methods": {"on_each_member's_sign": {"agree": 5, "disagree": 0}, "on_each_pair's_order": {"agree": 0, "disagree": 0, "too_close_to_tell": 10}}, "rev-vdW-DF2 against r²SCAN+rVV10": {"on_each_member's_sign": {"agree": 5, "disagree": 0}, "on_each_pair's_order": {"agree": 0, "disagree": 0, "too_close_to_tell": 10}, "mean_difference": -0.006, "mean_absolute_difference_as_percent_of_the_mean_size": 2.0, "mean_absolute_difference_in_changes_between_members_as_percent_of_their_mean_size": null}, "RPBE-D3 against r²SCAN+rVV10": {"on_each_member's_sign": {"agree": 5, "disagree": 0}, "on_each_pair's_order": {"agree": 0, "disagree": 0, "too_close_to_tell": 10}, "mean_difference": 0.002, "mean_absolute_difference_as_percent_of_the_mean_size": 3.3, "mean_absolute_difference_in_changes_between_members_as_percent_of_their_mean_size": null}, "HSE06-D3 against r²SCAN+rVV10": {"on_each_member's_sign": {"agree": 5, "disagree": 0}, "on_each_pair's_order": {"agree": 0, "disagree": 0, "too_close_to_tell": 10}, "mean_difference": -0.136, "mean_absolute_difference_as_percent_of_the_mean_size": 45.3, "mean_absolute_difference_in_changes_between_members_as_percent_of_their_mean_size": null}, "ωB97M-V against r²SCAN+rVV10": {"on_each_member's_sign": {"agree": 5, "disagree": 0}, "on_each_pair's_order": {"agree": 0, "disagree": 0, "too_close_to_tell": 10}, "mean_difference": -0.098, "mean_absolute_difference_as_percent_of_the_mean_size": 32.7, "mean_absolute_difference_in_changes_between_members_as_percent_of_their_mean_size": null}}}]}